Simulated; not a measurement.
{"property": "local vibrational modes of a defect", "host": "β-Si₃N₄", "formula": "Si3N4", "defect": "Ge on a site of Si paired with P on a site of Si", "symbol": "Ge_Si–P_Si", "charge": "+1", "space_group_of_the_host": "P6_3/m", "series": ["Local modes of P on a site of Si paired with another defect, in β-Si₃N₄", "Local modes of Ge_Si–P_Si in β-Si₃N₄, by charge", "Local modes of Ge_Si–P_Si(+1) across hosts"], "method": "Every value is calculated by DFT, and not measured, in the plane-wave PAW program VASP 6.6.1, and is in the meta-GGA r²SCAN unless it's under another method's name. The cell has 84 sites, on the lattice of r²SCAN in our DFT code, with one mean-value k-point, a cutoff of 500 eV and the PAW files Ge_d, N_GW_new, P_GW and Si. Its charge has a uniform background, and its forces no correction for that. Each run began with a rough one in PBEsol, from neutral atoms, whose mismatch in charge can set off a BRMIX warning there. The form and spin that it starts from were the lowest at this charge in HSE06, in a search of many sites, shapes and spins in our DFT code, on an earlier build, in which this charge is stable for some Fermi levels. That leaves out states whose carrier spreads into the host's bands. Such a search misses a lower form in about 4% of cases. r²SCAN relaxed that start, and moved the light atom (P#1) by ±0.02 Å along three axes. The other force constants began as the perfect supercell's in r²SCAN, with guessed springs for new bonds. Those that a local mode needs were then calculated, by further moves along it, until at least 95% of it lay along calculated moves. That analysis is by our own code. To compare methods, the screened hybrid HSE06 and the GGAs PBEsol and RPBE were each set to relax the defect in that cell, and to move one light atom there along its stiffest axis. All keep that one lattice. Each method's own would change its values. There is no dispersion term, spin–orbit coupling, temperature or zero-point expansion of the lattice.", "lab_check": "For modes of heavier atoms, r²SCAN passed a check against 45 measured lines in semiconductors, with none in an oxide. It found no mode for one. Its harmonic values of the rest were 2.0% off on average and 9% at worst, and its changes between defects in one host were 8% off, with the right sign in 269 of the 270 that were over 3%. HSE06 was about 2% off, and PBEsol and RPBE 3 to 4% too low. Over both H and heavier atoms, 45 isotope shifts were 4.6% off. Most of the measured lines were read in abstracts, reviews and tables, and no mode in a gap of the host's bands was among them.", "known_error": "In 95 defects in oxides, nitrides and other crystals with wide gaps, a cell of about twice this size changed local modes by 0.5% on average and 2.6% at most, but for one that relaxed otherwise. A 2×2×2 k-mesh changed those of about 120 defects by 0.2% on average and 3% at most. Harder PAW files at 950 eV changed 115 defects' modes by 0.5% on average and 7% at most. Moving every atom changed three defects' by at most 0.2%. A mode near a band's edge can count as local in one cell and not in another, and one can be missed if it's weakly localised, above all in a gap, or if it lies mostly on a displaced neighbour. Under 1,000 cm⁻¹ HSE06's values, which come from its forces, are now and then rough. ", "definitions": "A local mode here lies outside the perfect crystal's phonon bands (over 1% above their top, or in a gap and 2.5% clear of them), and has at least 30% of its kinetic energy on the light atoms and their neighbours. The defect's other atoms may have modes of their own, which are given apart, and only where they were calculated and lie over 2% above the bands. The point group is that of the atoms within about 3 Å of the defect, to 0.05 Å. Modes that it makes degenerate are given as one, at their mean, since the cell's shape and its k-points can split them, and can lower the point group too. Wavenumbers are harmonic unless they're called anharmonic, and are for each element's commonest isotope. Whether a mode shows in infrared absorption or Raman scattering isn't calculated. A light atom's force constants and own wavenumbers are with every other atom held, along its three principal axes, and aren't lines of a spectrum. Its quartiles are those of the wavenumbers among which its kinetic energy along that axis is shared once all atoms move. Inside the host's bands these are rough, since they rest mostly on the perfect crystal's force constants, and are no sharp lines. A small v is a vacancy.", "structure_in_r²SCAN": {"shape": "One Ge lies on a 4-fold site of Si, with 4 N at 1.81 to 1.88 Å. One P lies on a 4-fold site of Si, with 4 N at 1.65 to 1.66 Å. Those two atoms are 3.11 Å apart.", "point_group": "C1", "atoms_Å": {"P#1": "0.000 0.000 0.000", "N#2": "0.753 0.455 1.391", "N#3": "-0.187 -1.642 -0.008", "N#4": "-1.514 0.683 -0.001", "N#5": "0.804 0.486 -1.373", "Ge#6": "2.267 1.562 1.447"}, "largest_force_left_eV/Å": 0.008}, "electrons_in_r²SCAN": {"net_spin_μB": 0, "least_gap_within_one_spin_at_the_k_point_eV": 5.03, "energies_of_other_net_spins_above_it_unrelaxed_eV": {"2 μB": 5.09}}, "top_of_the_host's_phonon_bands_in_r²SCAN": "1121 cm⁻¹, from the force constants of a perfect cell of 168 sites. Those lack the long-range field of the longest longitudinal optical waves, which may lie higher, or in a gap. Without that field a gap among the optical bands can also close, and a mode in it then isn't listed.", "local_modes": "In r²SCAN none was found about P#1, whose motion is shared among the host's own modes, or only weakly localised.", "light_atoms_in_r²SCAN": [{"atom": "P#1", "neighbours_Å": {"N#2": 1.646, "N#3": 1.653, "N#4": 1.661, "N#5": 1.663}, "principal_axes": [{"axis": "0.33 0.23 0.92", "force_constant_eV/Å²": 48.3, "own_wavenumber_cm⁻¹": 651, "quartiles_cm⁻¹": [390, 580, 710]}, {"axis": "0.77 0.49 -0.40", "force_constant_eV/Å²": 45.3, "own_wavenumber_cm⁻¹": 631, "quartiles_cm⁻¹": [370, 570, 710]}, {"axis": "-0.54 0.84 -0.02", "force_constant_eV/Å²": 42.0, "own_wavenumber_cm⁻¹": 607, "quartiles_cm⁻¹": [330, 580, 700]}]}], "own_wavenumber_of_P#1_along_its_stiffest_axis": {"by_method_cm⁻¹": {"r²SCAN": 651, "HSE06": 659, "PBEsol": 643, "RPBE": 643}, "methods'_range_as_%_of_their_mean": 2.4}, "bonds_by_method_Å": {"mean from P#1 to N#2, N#3, N#4 and N#5": {"r²SCAN": 1.656, "HSE06": 1.655, "PBEsol": 1.658, "RPBE": 1.661}}, "host_crystal": {"primitive_cell_Å": ["0.0000 0.0000 -2.9061", "3.8027 -6.5865 0.0000", "-7.6055 0.0000 0.0000"], "supercell_matrices": {"84 sites": [[2, 1, 0], [2, -1, -1], [-2, 0, -1]]}}, "run_times": ["r²SCAN relaxation, force constants and local modes, in VASP, in the small cell (84 atoms): 607 s on 16 vCPUs (AMD EPYC).", "HSE06 relaxation and displacements, in VASP, in the small cell (84 atoms): 707 s on 16 vCPUs (Intel Xeon).", "PBEsol relaxation and displacements, in VASP, in the small cell (84 atoms): 146 s on 16 vCPUs (AMD EPYC).", "RPBE relaxation and displacements, in VASP, in the small cell (84 atoms): 201 s on 16 vCPUs (AMD EPYC).", "r²SCAN single point at another spin, in VASP, in the small cell (84 atoms): 226 s on 16 vCPUs (AMD EPYC)."]}